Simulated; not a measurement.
{"formula": "RhPt3Sb8", "space_group": "R-3", "property": "Bader charges", "method": {"name": "r²SCAN, with Bader's analysis of the density", "program": "our DFT code", "known_error": "In our tests on over 100 crystals, our DFT code's and VASP's mean charges of an element differed by 0.01 e in the median, and by about 0.3 e at most, in perchlorates, where our DFT code's match a calculation with all the electrons."}, "notes": ["Sites are numbered by element in the order of the structure's list, and are given only where an element's atoms differ by 0.05 e or more.", "A Bader charge is not an oxidation state: in a salt it's usually smaller, and in an alloy it also counts how the atoms share the space.", "Our own script averages the atoms' charges, and gives any maximum of the density on a bond between two like atoms of a non-metal or metalloid to those atoms.", "Electrons between the atoms, as in an electride, count as an atom's unless the density has a maximum there.", "The values leave out spin–orbit coupling."], "structure": {"cell": {"a": 9.182, "c": 11.209}, "sites": [["Rh", "3a", 0, 0, 0], ["Pt", "9e", 0.5, 0, 0], ["Sb", "6c", 0, 0, 0.3751], ["Sb", "18f", 0.0009, 0.2469, 0.8773]], "relaxed_in": "r²SCAN", "starting_structure": "a guess, made by putting other elements into another crystal's structure, and relaxing or resizing it with learned potentials"}, "values": {"mean_charges_e": {"Rh": -0.6, "Pt": -0.89, "Sb": 0.41}, "charges_of_unlike_sites_e": {"Sb1": 0.46, "Sb2": 0.39}, "mean_basin_volumes_Å3": {"Rh": 19.5, "Pt": 22.9, "Sb": 23.1}}, "ground_state": {"method": "r²SCAN", "program": "our DFT code", "energy_above_hull_meV_per_atom": 23, "magnetic_order": "none"}, "run_times": {"this_property": ["Our DFT code, r²SCAN single point with Bader charges (12 atoms, 432 k-points): 18 s on 16 vCPUs (AMD EPYC)."]}}